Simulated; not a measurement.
{"formula": "Pt2Cm5O12", "space_group": "C2/m", "property": "altermagnetism and spin splitting", "method": {"name": "r²SCAN", "program": "dft", "known_error": "Its classing of a given order agreed with a second analysis for all 137 antiferromagnets in our tests, so it is as sure as the calculated order and structure."}, "notes": ["These values belong to the calculated collinear order, which may well not be the real one, and another order would have others.", "The values leave out spin–orbit coupling.", "The remaining notes are on the crystal's structure and ground state.", "Nearly all the compounds of Cm from which the hull is built are copies of like elements' compounds, so a missing competing phase is likelier than usual.", "Without a U, r²SCAN can turn an insulating oxide or halide with moments into a metal.", "r²SCAN can choose the wrong magnetic order in a metal."], "caution": "The crystal's structure or ground state is in some doubt; see the notes after the results.", "values": {"is_altermagnet": false, "largest_spin_moment_within_a_sphere_μB": 6.32}, "structure": {"cell": {"a": 12.675, "b": 6.025, "c": 7.377, "beta": 107.04}, "sites": [["Pt", "4g", 0, 0.2473, 0], ["Cm", "2c", 0, 0, 0.5], ["Cm", "4i", 0.3036, 0, 0.6427], ["Cm", "4i", 0.3056, 0, 0.1625], ["O", "4i", 0.0008, 0, 0.82], ["O", "4i", 0.4999, 0, 0.1828], ["O", "8j", 0.151, 0.2485, 0.5719], ["O", "8j", 0.1655, 0.2622, 0.0858]], "relaxed_in": "r²SCAN", "starting_structure": "a guess, made by putting other elements into another crystal's structure, with its cell estimated from like compounds, by learned potentials and a fit to DFT's volumes"}, "ground_state": {"method": "r²SCAN", "program": "dft", "energy_above_hull_meV_per_atom": 0, "magnetic_order": "antiferromagnetic", "kind_of_order_is_decided_in_this_method": false}, "notes_on_the_results": {"notes": ["In the calculated order, spins are parallel out to 3.55 Å, and opposed in all of the Cm1–Cm2 pairs at 3.68 Å and in all of the Cm2–Cm2 pairs at 3.70 Å. An element's sites are numbered as they come in the structure. The real crystal's pattern can be another.", "It isn't an altermagnet, since a translation takes one spin's atoms to the other's, which makes the two spins' bands the same at every k-point. None of the orders that were searched is one.", "The remaining notes are on the crystal's structure and ground state.", "The magnetic order is undecided, since the lowest states are too close to rank with confidence."]}}